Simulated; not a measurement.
{"film": "amorphous InGaZnO₄ (cooled at 270 K/ps)", "defect": "one F in place of an O", "series": "F atoms in place of O in amorphous InGaZnO₄ (cooled at 270 K/ps), from site to site", "method": "Plane-wave PAW DFT in our DFT code, at the one k-point (¼, ¼, ¼) and at the film's own fixed lattice. r²SCAN found the structures, with the middle of a smooth cutoff at 330 eV in the searches and then at 540 eV. HSE06, DD-PBE0 and HISS are single points at those structures, at 510 eV. DD-PBE0 has 1/ε∞ = 0.279 of exact exchange, by the film's calculated ε∞, and HISS is a double range-separated hybrid. An even number of electrons was relaxed without spin, and then tested for a lower magnetic state in r²SCAN, but not in the hybrids. \"HSE06, relaxed\" is no single point, but has each structure converged again in HSE06. At each charge DFT relaxed starting structures about the site. Where a first round of those gave a form of the wanted sort, with an even number of electrons, a learned potential proposed more. The lowest form of that sort was taken, which needn't be the lowest in the cell. Where hops were searched, it then settled, step by step, into any lower minimum that it reaches with its charge kept, either over less than 0.2 eV or, if that minimum is no hop away, by a way no higher than its lowest hop. The film wasn't annealed about it. At +1 it's the ion F⁻ at the chosen O's site, or within 2.5 Å of it. At −1, r²SCAN searched for a form that traps two further electrons on metals, of which one lies within 4.2 Å of that site or of the ion. Where there is none, or the level (+1/−1) lies over the conduction edge, it's a shallow donor as far as this search shows, and any such trap is at most metastable. Its starts had the ion at or beside its site, so that form and level are for an ion that has had no time to diffuse away. Parting into a neutral vacancy and a distant ion is often lower, and is estimated apart, where both were calculated. That adds the vacancy's formation energy to that of the added ion that is its cell's lowest in r²SCAN, with no interaction or barrier. Charge 0 wasn't searched, since all three traps of one electron that we tested gave it to the band in a larger cell. A hop moves the defect by over 1.5 Å, or changes which anions are bonded to each other. It keeps its charge all the way, and in r²SCAN has a barrier back of at least 0.15 eV. Ways on which the charge leaves for a band weren't aimed at, and don't count. A move of under 2.5 Å counts only if the ion both loses a metal and gains one. Changing places with an O was hardly searched. A hop may only cross the void that it's in, and leaving that can take several times as much, so the lowest doesn't show how mobile it is. Its hops were aimed at places between the film's atoms. Most leave its own site vacant, though an O may move in. Those by way of a second vacancy, which may be far lower, weren't searched. A hop's barrier is r²SCAN's highest saddle over the start, with no zero-point energy or correction for images. Where it has several, those within 0.1 eV of that one were tested too, and some lower ones, as where its prefactor is large. Its rate adds the waiting time over any of them that lengthens the wait by a quarter or more in some method. An untested one may still be the slowest. A rate is along that one way, and counts no time in any minimum but the start. A hop's end may fall further. A single hop may be undone, so these aren't the activation energies of diffusion. Climbing-image nudged elastic bands (NEBs) ran towards the likeliest neighbouring minima. A saddle was sought at each hump, and any that converged was relaxed down both sides, until saddles, or NEBs with no hump, joined the two ends, or a few rounds had run. The lowest hops found are given, with each sort of end in turn. Rates are from harmonic transition-state theory with quantum modes and no thermal expansion, times Skodje and Truhlar's tunnelling factor for a parabolic barrier. A prefactor is one saddle's rate divided by exp(−barrier/kT), so it includes the zero-point energy, which the barrier leaves out. Every method's rate has r²SCAN's prefactor, in which any other mode within 15 cm⁻¹ of zero counts as 15. The modes are the whole cell's, at the lower cutoff. Structures and charges are r²SCAN's. A way that was still unjoined after a few rounds of NEBs was dropped, unless those put it under every joined hop, in which case more were run. In, Ga and Zn count as bonded to O, F or N within 2.65, 2.35 and 2.5 Å, and to Cl within 0.35 more. Two anions are bonded within 2.1 Å, or 2.3 with Cl. A metal's count of O leaves out an added O₂. Its bond to O is broken or made if it passes that length by 0.15 Å on both sides.", "film's_making": "The film is modelled by 8 cubic, periodic and stoichiometric cells of 168 atoms, with no surface and no hydrogen of their own. A learned potential cooled each from a melt, at 270 K/ps from 1,900 to 700 K, at no pressure. r²SCAN relaxed the cells to zero pressure, though a cube keeps a shear stress of about 1 GPa, and aged them: it put a vacancy (neutral, and +2) or a proton at each O, or a hydride beside each metal atom, relaxed, undid that and relaxed again, and kept any form that was over 0.04 eV lower with no O–O or metal–metal bond. A wider search can still find lower ones. A sputtered or ALD film isn't made so, and its structure may differ.", "known_errors": "At 14 sites of seven such defects in two compositions, r²SCAN's search was repeated with about twice the starts and paths. Two, of F and Cl in an O's place, found lower starts and hadn't ended. Of the others' 14 lowest barriers, eight stayed within 0.05 eV, and six fell, by 3 to 23%, so a lower hop is often missed. Converged again in cells four times as large, in r²SCAN at the lower cutoff, 13 barriers moved by 0.06 eV (root mean square; 4% of their mean), and one of them by about 20%. Another, which moves 26 atoms, didn't converge there. At the same structures, 94 r²SCAN barriers, none of them O₂'s, differed in VASP by 0.05 eV (root mean square; 4% of their mean), and the oxide ion's by 9%. Against the RPA at the same structures, 131 barriers of F, Cl, N₂ and the oxide ion differed by 8% in r²SCAN, 4% in HSE06, 5% in DD-PBE0 and 14% in HISS (root mean squares, over their mean of 1.3 eV). These defects' prefactors weren't tested, and nor was the harmonic approximation.", "lab_check": "We know of no measured barrier or rate that is surely this defect's, so these values are unchecked.", "cell": {"atoms": "In24 Ga24 Zn24 O96", "side_Å": 13.06, "film's_density_g/cm³": 5.75}, "site": "cell 1, site 118 (In2GaZn), an O that was chosen at random, apart from its cell's others", "charges": [{"charge": "+1", "start": {"it_is": "a fluoride ion", "its_anions": [{"atom": "F", "its_metals_(and_how_many_O_each_has)": "Ga at 1.90 Å (3 O), Zn at 2.29 Å (3 O), In at 2.30 Å (4 O), In at 2.36 Å (5 O)", "Bader_charge_e": -0.79}]}, "search": "18 relaxations at neighbouring places, 15 NEBs and 15 saddles, some of which may be the same", "hops": [{"hop": "F moves to another place", "its_move_Å": 4.0, "its_metals": {"kept": "none", "lost": "In2GaZn", "gained": "InGa"}, "from_its_site_at_the_start_and_the_end_Å": [0.1, 4.1], "an_O_ends_within_1_Å_of_where_it_was": true, "saddles_on_the_way": 1, "film's_change": {"furthest_move": "F by 4.00 Å", "move_over_0.5_Å": "1 F, 2 O and 1 Ga", "bonds_broken": "2 In–O and 2 Zn–O", "bonds_made": "3 In–O, 1 Ga–O and 4 Zn–O"}, "saddle": {"its_unstable_mode_moves_most": "F", "its_anions": [{"atom": "F", "its_metals_(and_how_many_O_each_has)": "Ga at 1.86 Å (3 O), Ga at 2.03 Å (4 O), In at 2.47 Å (5 O)", "Bader_charge_e": -0.81}], "atoms_within_3.5_Å_of_the_moving_F_xyz": "F 0.00 0.00 0.00; Ga -1.70 -0.40 0.64; Ga 1.78 0.97 -0.21; O 2.25 -0.87 -0.01; In 0.77 -2.18 -0.89; O -1.82 -1.66 -0.62; O -2.21 1.31 0.16; O 0.74 2.46 0.37; Ga -1.02 2.69 -0.09; O 1.89 0.99 -2.07; In -1.77 -0.68 -2.57; O 0.24 -1.49 -2.82; O -2.26 -0.43 2.32; O 0.12 -3.23 0.84", "imaginary_wavenumber_cm⁻¹": 99}, "end": {"it_is": "a fluoride ion", "its_anions": [{"atom": "F", "its_metals_(and_how_many_O_each_has)": "Ga at 2.04 Å (4 O), In at 2.31 Å (5 O)", "Bader_charge_e": -0.82}]}, "end_over_the_start_eV": {"r²SCAN": -0.48, "HSE06": -0.49, "DD-PBE0": -0.5, "HISS": -0.48, "HSE06, relaxed": -0.48}, "barrier_eV": {"r²SCAN": 2.15, "HSE06": 2.16, "DD-PBE0": 2.19, "HISS": 2.32, "HSE06, relaxed": 2.17}, "barrier's_range_across_methods": {"eV": 0.17, "percent_of_their_mean": 8}, "zero-point_change_eV": -0.03, "rates": {"100 °C": {"prefactor_THz": 25.0, "log10_of_the_rate_per_second": {"r²SCAN": -15.7, "HSE06": -15.8, "DD-PBE0": -16.1, "HISS": -18.0, "HSE06, relaxed": -15.9}, "range_in_decades": 2.3}, "250 °C": {"prefactor_THz": 23.0, "log10_of_the_rate_per_second": {"r²SCAN": -7.4, "HSE06": -7.5, "DD-PBE0": -7.7, "HISS": -9.0, "HSE06, relaxed": -7.5}, "range_in_decades": 1.7}, "400 °C": {"prefactor_THz": 23.0, "log10_of_the_rate_per_second": {"r²SCAN": -2.8, "HSE06": -2.8, "DD-PBE0": -3.0, "HISS": -4.0, "HSE06, relaxed": -2.9}, "range_in_decades": 1.3}}}], "barriers_of_the_other_hops_that_were_found,_in_r²SCAN_at_the_lower_cutoff_eV": [2.2, 2.24, 2.6, 2.7, 2.9, 3.41], "notes": ["r²SCAN's search also met a minimum 0.48 eV under the start, with the defect 4.0 Å away and 4 of the atoms moved by over 0.5 Å."]}], "note_on_the_runs": "A run of rough relaxations has up to four, with the time of all and the steps of the longest.", "run_times": ["rough r²SCAN relaxations of a search, in our DFT code, 5 runs (168 atoms): 361 to 875 s each on 4 vCPUs (AMD EPYC).", "rough r²SCAN bands, with their saddles and descents, in our DFT code, 15 runs (168 atoms): 351 to 5,484 s each on 4 vCPUs (AMD EPYC, Intel Xeon).", "r²SCAN saddle search and single point, in our DFT code (168 atoms): 326 s on 8 vCPUs (Intel Xeon).", "single points in HSE06, DD-PBE0, HISS, with the search for lower states, in our DFT code, 2 runs (168 atoms): 56 to 64 s each on one H100.", "HSE06 saddle search and single point, in our DFT code (168 atoms): 38 s on one H100.", "r²SCAN relaxation and single point, in our DFT code (168 atoms): 264 s on 8 vCPUs (AMD EPYC).", "HSE06 relaxation and single point, in our DFT code (168 atoms): 39 s on one H100.", "the whole cell's rough r²SCAN force constants, by finite differences, in our DFT code, 2 runs (168 atoms): 245 to 273 s each on one H100."]}